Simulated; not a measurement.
{"material": "I-42d ZnSnSb₂(110) on F-43m BN(110)", "family": "junctions of semiconductors and insulators", "design": {"substrate": "BN F-43m", "film": "ZnSnSb2", "fit": 1}, "method": "One abrupt interface between two stoichiometric slabs in vacuum, at 0 K, with the film strained to the substrate. Indices are on the axes of each space group's standard setting. Each crystal was relaxed beforehand in r²SCAN+rVV10 in VASP. The learned potential PET-MAD ranked its faces and endings, and with D3 chose the arrangement, and but for magnetic metals and some other magnets set the film's thinning and inner displacements and each slab's far face, which DFT holds as they are. r²SCAN+rVV10 in our DFT code (PAW, 480 eV, dipole correction) relaxed up to 6 Å on each side of the interface, and the same atoms of each slab alone, for up to three pairs of endings. The values are those of the pair with the highest work of separation less the cost of its two cuts, which is the potential's less what the bare slabs gain in DFT. Band edges are those of the unstrained bulk crystals in HSE06, plus any spin–orbit shift from r²SCAN in VASP, lined up by the atoms' potentials in each slab's middle, and followed to the interface along any field there.", "check_against_measurements": {"summary": "The valence offsets were compared with published measurements on 103 pairs, whatever face was measured, and the conduction offsets on 40, many of them derived from measured gaps. They were 0.91 and 0.93 eV off (root mean square). Half of the valence offsets were within 0.38 eV, but 19 missed by over 1 eV, and the worst by 3.9 eV. Sorted afterwards, those with a face that is said to be made neutral by a partly filled plane, or with a warning of a field, did no better than predicting no change, and those with a gap of over 6 eV were about 1.2 eV off. The work and the dipole are unchecked. About a fifth of the library was added after this comparison: most of its magnets, ordered alloys and semimetals, every crystal of over 24 atoms, and those with Pr, Nd or a noble gas.", "properties": {"valence offset": {"bar": "missed, with a mean error in a change of 0.92 eV, against a bar of 0.35 and 1.76 for predicting no change", "least_change_taken_as_resolved": "0.95 eV"}, "conduction offset": {"bar": "missed, with a mean error in a change of 0.70 eV, against a bar of 0.35 and 1.42 for predicting no change", "least_change_taken_as_resolved": "0.95 eV"}}}, "known_limit": "Our DFT code often warns that a k-mesh, which is shifted off Γ, lacks the crystal's symmetry. For 107 bulk crystals with that warning, the HSE06 gaps were within 0.1 eV of VASP's. Its effect on the slabs is untested.", "warnings": ["Nothing tests how far the two crystals would react in time, or whether this interface could be grown. Other faces, endings or oxygen contents can give very different values."], "caution": "Some of these results are doubtful; see the notes after them.", "substrate": {"formula": "BN", "space_group": "F-43m", "lattice_lengths_A": [3.611, 3.611, 3.611], "face": "(110)", "cells_in_the_ending": 1, "outer_planes_before_relaxing": "BN, BN at 1.3 Å, BN at 2.6 Å", "on_the_relaxed_bare_face": "each element's outermost atom lies at a depth of 0.0 Å for N and 0.2 Å for B", "hse06_gap_eV": 5.79, "r2scan_rvv10_gap_without_spin_orbit_coupling_eV": 4.96, "spin_orbit_coupling_included": false, "bare_ionisation_energy_eV": 7.96, "bare_electron_affinity_eV": 2.16}, "film": {"formula": "ZnSnSb2", "space_group": "I-42d", "lattice_lengths_A": [6.287, 6.287, 12.616], "face": "(110)", "cells_in_the_ending": 1, "outer_planes_before_relaxing": "ZnSnSb₂, ZnSnSb₂ at 2.3 Å", "on_the_relaxed_bare_face": "each element's outermost atom lies at a depth of 0.0 Å for Sb, 0.8 Å for Sn and 0.8 Å for Zn", "note": "The lattice lengths are the unstrained crystal's, and the bare levels the strained film's.", "hse06_gap_eV": 0.36, "r2scan_rvv10_gap_without_spin_orbit_coupling_eV": 0.23, "spin_orbit_coupling_included": true, "bare_ionisation_energy_eV": 4.59, "bare_electron_affinity_eV": 4.23}, "fit": "1 cell of ZnSnSb₂(110) on 6 of BN(110), with [1-11] along [1-1-4], in 55.3 Å² and 172 atoms; the film is strained by −0.5% and −0.9% in the plane and +0.6% along its normal", "values": {"valence_offset_eV": 2.85, "conduction_offset_eV": -2.58, "work_of_separation_J_per_m2": 0.24, "shortest_distance_across_A": 2.18, "interface_dipole_eV": -0.52, "alignment": "straddling (type I), with the lower conduction edge in ZnSnSb₂ and the higher valence edge in ZnSnSb₂"}, "standard_errors": {}, "definitions": {"valence_offset_eV": "The film's valence edge less the substrate's.", "conduction_offset_eV": "The film's conduction edge less the substrate's.", "work_of_separation_J_per_m2": "The energy to part the interface into two relaxed slabs, with the film still strained.", "shortest_distance_across_A": "The shortest distance between an atom of the substrate and one of the film.", "interface_dipole_eV": "How far joining raises the film's levels against the substrate's, from where a common vacuum level puts them."}, "search": ["the learned potential PET-MAD, with D3's dispersion, relaxed 32 placings, and has a work of separation of 0.34 J/m² for this one", "BN ends, before relaxing and in one cell of its face, in BN, BN at 1.3 Å, BN at 2.6 Å", "ZnSnSb₂ ends, before relaxing and in one cell of its face, in ZnSnSb₂, ZnSnSb₂ at 2.3 Å"], "other_endings": [], "bonding": "shortest distance across 2.18 Å (Zn–N, the film's atom first); contacts within 1.17 times their covalent radii and 0.7 Å of both atoms' shortest: Zn–N 1.8 per nm² at 2.18 Å, Sb–N 1.8 per nm² at 2.20 Å, Sn–N 1.8 per nm² at 2.26 Å, Sn–B 1.8 per nm² at 2.41 Å, Sb–B 3.6 per nm² at 2.42–2.59 Å", "structure": {"cell_A": [[2.553, 7.221, 0.0], [-7.659, 0.0, 0.0], [0.0, 0.0, 48.0]], "symbols": "B N B N B N B N B N B N B N B N B N B N B N B N B N B N B N B N B N B N B N B N B N B N B N B N B N B N B N B N B N B N B N B N B N B N B N B N B N B N B N B N B N B N B N B N B N B N B N B N B N B N B N B N B N B N B N B N B N B N B N B N B N B N B N B N B N B N Sb Zn Sn Sb Sb Zn Sn Sb Sb Zn Sn Sb Sb Zn Sn Sb Sb Zn Sn Sb Sb Zn Sn Sb Sb Zn Sn Sb Sb Zn Sn Sb Sb Zn Sn Sb Sb Zn Sn Sb", "substrate_atoms": 132, "positions_from_the_learned_potential_A": [[-5.11, 3.42, 6.77], [-3.83, 2.76, 6.55], [-3.83, 1.8, 7.77], [-5.11, 0.92, 7.79], [-2.55, 7.22, 9.11], [-3.83, 2.71, 9.09], [-3.83, 1.81, 10.36], [-5.11, 0.9, 10.36], [-5.11, 3.61, 11.64], [-3.83, 2.71, 11.64], [-3.83, 1.81, 12.92], [-5.11, 0.9, 12.92], [-5.11, 0.0, 14.19], [-3.83, 2.71, 14.19], [-3.83, 1.81, 15.47], [-5.11, 0.9, 15.47], [-2.55, 7.22, 16.7], [-3.83, 2.71, 16.75], [-3.82, 1.8, 18.0], [-5.11, 0.91, 18.02], [-2.53, 7.08, 19.06], [-3.83, 2.7, 19.26], [-5.11, 7.03, 6.77], [-3.83, 6.38, 6.55], [-3.83, 5.41, 7.77], [-5.11, 4.53, 7.79], [-5.11, 3.61, 9.11], [-3.83, 6.32, 9.09], [-3.83, 5.42, 10.36], [-5.11, 4.51, 10.36], [-5.11, 7.22, 11.64], [-3.83, 6.32, 11.64], [-3.83, 5.42, 12.92], [-5.11, 4.51, 12.92], [-5.11, 3.61, 14.19], [-3.83, 6.32, 14.19], [-3.83, 5.42, 15.47], [-5.11, 4.51, 15.47], [-5.11, 3.6, 16.71], [-3.83, 6.33, 16.76], [-3.84, 5.42, 18.01], [-5.1, 4.54, 18.05], [-5.11, 3.42, 19.07], [-3.83, 6.42, 19.35], [-2.55, 3.42, 6.77], [-1.28, 2.76, 6.55], [-1.28, 1.8, 7.77], [-2.55, 0.92, 7.79], [0.0, 7.22, 9.11], [-1.28, 2.71, 9.09], [-1.28, 1.81, 10.36], [-2.55, 0.9, 10.36], [-2.55, 3.61, 11.64], [-1.28, 2.71, 11.64], [-1.28, 1.81, 12.92], [-2.55, 0.9, 12.92], [-2.55, 0.0, 14.19], [-1.28, 2.71, 14.19], [-1.28, 1.81, 15.47], [-2.55, 0.9, 15.47], [0.0, 7.22, 16.71], [-1.28, 2.72, 16.76], [-1.27, 1.84, 18.03], [-2.54, 0.94, 18.03], [-0.03, 7.09, 19.07], [-1.25, 2.81, 19.34], [-2.55, 7.03, 6.77], [-1.28, 6.38, 6.55], [-1.28, 5.41, 7.77], [-2.55, 4.53, 7.79], [-2.55, 3.61, 9.11], [-1.28, 6.32, 9.09], [-1.28, 5.42, 10.36], [-2.55, 4.51, 10.36], [-2.55, 7.22, 11.64], [-1.28, 6.32, 11.64], [-1.28, 5.42, 12.92], [-2.55, 4.51, 12.92], [-2.55, 3.61, 14.19], [-1.28, 6.32, 14.19], [-1.28, 5.42, 15.47], [-2.55, 4.51, 15.47], [-2.56, 3.62, 16.73], [-1.27, 6.32, 16.74], [-1.27, 5.42, 18.03], [-2.56, 4.55, 18.06], [-2.58, 3.56, 19.23], [-1.28, 6.41, 19.31], [-0.0, 3.42, 6.77], [-6.38, 2.76, 6.55], [-6.38, 1.8, 7.77], [-0.0, 0.92, 7.79], [-5.11, 7.22, 9.11], [-6.38, 2.71, 9.09], [-6.38, 1.81, 10.36], [0.0, 0.9, 10.36], [-0.0, 3.61, 11.64], [-6.38, 2.71, 11.64], [-6.38, 1.81, 12.92], [0.0, 0.9, 12.92], [-7.66, 0.0, 14.19], [-6.38, 2.71, 14.19], [-6.38, 1.81, 15.47], [-0.0, 0.9, 15.47], [-0.01, 0.01, 16.73], [-6.38, 2.71, 16.74], [-6.38, 1.81, 18.02], [-0.01, 0.94, 18.04], [2.51, 7.2, 19.22], [-6.35, 2.71, 19.24], [-0.0, 7.03, 6.77], [1.28, 6.38, 6.55], [1.28, 5.41, 7.77], [-0.0, 4.53, 7.79], [0.0, 3.61, 9.11], [1.28, 6.32, 9.09], [1.28, 5.42, 10.36], [0.0, 4.51, 10.36], [0.0, 7.22, 11.64], [1.28, 6.32, 11.64], [1.28, 5.42, 12.92], [0.0, 4.51, 12.92], [0.0, 3.61, 14.19], [1.28, 6.32, 14.19], [1.28, 5.42, 15.47], [0.0, 4.51, 15.47], [0.0, 3.62, 16.73], [1.28, 6.32, 16.74], [1.27, 5.42, 18.0], [0.0, 4.54, 18.03], [0.08, 3.57, 19.24], [1.25, 6.37, 19.26], [0.01, 5.72, 41.41], [-2.32, 6.77, 40.65], [0.28, 3.03, 40.67], [-4.96, 2.02, 41.45], [-3.85, 5.42, 39.05], [-4.02, 2.77, 39.09], [1.18, 6.44, 38.95], [-1.49, 2.03, 38.78], [-5.25, 2.02, 36.85], [-0.1, 2.81, 36.71], [-2.65, 6.43, 36.71], [-0.02, 5.43, 36.59], [-1.3, 1.82, 34.59], [1.18, 6.43, 34.47], [-3.93, 2.81, 34.47], [-3.98, 5.63, 34.35], [-0.16, 5.63, 32.36], [-2.65, 6.42, 32.23], [-0.1, 2.82, 32.23], [-5.13, 1.82, 32.12], [-3.85, 5.43, 30.12], [-3.92, 2.82, 30.0], [1.18, 6.42, 30.0], [-1.43, 2.02, 29.88], [-5.26, 2.02, 27.88], [-0.1, 2.81, 27.76], [-2.65, 6.43, 27.76], [-0.02, 5.43, 27.64], [-1.28, 1.81, 25.67], [1.23, 6.42, 25.58], [-3.91, 2.78, 25.54], [-3.98, 5.58, 25.39], [-0.13, 5.83, 23.43], [-2.7, 6.39, 23.25], [-0.17, 2.96, 23.35], [-5.22, 1.8, 23.21], [-3.68, 5.11, 21.14], [-3.68, 2.04, 21.19], [0.97, 4.98, 21.0], [-1.09, 1.47, 21.05]], "relaxed_positions_A": [[-5.11, 3.42, 6.77], [-3.83, 2.76, 6.55], [-3.83, 1.8, 7.77], [-5.11, 0.92, 7.79], [-2.55, 7.22, 9.11], [-3.83, 2.71, 9.09], [-3.83, 1.81, 10.36], [-5.11, 0.9, 10.36], [-5.11, 3.61, 11.64], [-3.83, 2.71, 11.64], [-3.83, 1.81, 12.92], [-5.11, 0.9, 12.92], [-5.11, 0.0, 14.19], [-3.83, 2.71, 14.19], [-3.83, 1.81, 15.47], [-5.11, 0.9, 15.47], [-2.55, 7.21, 16.72], [-3.83, 2.7, 16.74], [-3.82, 1.78, 18.03], [-5.1, 0.91, 18.01], [-2.56, 7.06, 19.05], [-3.83, 2.67, 19.27], [-5.11, 7.03, 6.77], [-3.83, 6.38, 6.55], [-3.83, 5.41, 7.77], [-5.11, 4.53, 7.79], [-5.11, 3.61, 9.11], [-3.83, 6.32, 9.09], [-3.83, 5.42, 10.36], [-5.11, 4.51, 10.36], [-5.11, 7.22, 11.64], [-3.83, 6.32, 11.64], [-3.83, 5.42, 12.92], [-5.11, 4.51, 12.92], [-5.11, 3.61, 14.19], [-3.83, 6.32, 14.19], [-3.83, 5.42, 15.47], [-5.11, 4.51, 15.47], [-5.11, 3.6, 16.73], [-3.83, 6.31, 16.74], [-3.83, 5.42, 18.07], [-5.1, 4.52, 18.05], [-5.11, 3.39, 19.1], [-3.84, 6.42, 19.27], [-2.55, 3.42, 6.77], [-1.28, 2.76, 6.55], [-1.28, 1.8, 7.77], [-2.55, 0.92, 7.79], [0.0, 7.22, 9.11], [-1.28, 2.71, 9.09], [-1.28, 1.81, 10.36], [-2.55, 0.9, 10.36], [-2.55, 3.61, 11.64], [-1.28, 2.71, 11.64], [-1.28, 1.81, 12.92], [-2.55, 0.9, 12.92], [-2.55, 0.0, 14.19], [-1.28, 2.71, 14.19], [-1.28, 1.81, 15.47], [-2.55, 0.9, 15.47], [0.0, 7.21, 16.72], [-1.28, 2.72, 16.76], [-1.27, 1.84, 18.05], [-2.54, 0.92, 18.04], [-0.03, 7.07, 19.09], [-1.26, 2.78, 19.36], [-2.55, 7.03, 6.77], [-1.28, 6.38, 6.55], [-1.28, 5.41, 7.77], [-2.55, 4.53, 7.79], [-2.55, 3.61, 9.11], [-1.28, 6.32, 9.09], [-1.28, 5.42, 10.36], [-2.55, 4.51, 10.36], [-2.55, 7.22, 11.64], [-1.28, 6.32, 11.64], [-1.28, 5.42, 12.92], [-2.55, 4.51, 12.92], [-2.55, 3.61, 14.19], [-1.28, 6.32, 14.19], [-1.28, 5.42, 15.47], [-2.55, 4.51, 15.47], [-2.56, 3.62, 16.76], [-1.28, 6.31, 16.74], [-1.28, 5.39, 18.07], [-2.56, 4.52, 18.06], [-2.6, 3.59, 19.33], [-1.29, 6.39, 19.28], [-0.0, 3.42, 6.77], [-6.38, 2.76, 6.55], [-6.38, 1.8, 7.77], [-0.0, 0.92, 7.79], [-5.11, 7.22, 9.11], [-6.38, 2.71, 9.09], [-6.38, 1.81, 10.36], [0.0, 0.9, 10.36], [0.0, 3.61, 11.64], [-6.38, 2.71, 11.64], [-6.38, 1.81, 12.92], [0.0, 0.9, 12.92], [-7.66, 0.0, 14.19], [-6.38, 2.71, 14.19], [-6.38, 1.81, 15.47], [0.0, 0.9, 15.47], [-0.0, 0.0, 16.74], [-6.38, 2.71, 16.73], [-6.38, 1.79, 18.03], [-0.02, 0.93, 18.03], [2.55, 7.17, 19.21], [-6.35, 2.69, 19.25], [-0.0, 7.03, 6.77], [1.28, 6.38, 6.55], [1.28, 5.41, 7.77], [-0.0, 4.53, 7.79], [0.0, 3.61, 9.11], [1.28, 6.32, 9.09], [1.28, 5.42, 10.36], [0.0, 4.51, 10.36], [0.0, 7.22, 11.64], [1.28, 6.32, 11.64], [1.28, 5.42, 12.92], [0.0, 4.51, 12.92], [0.0, 3.61, 14.19], [1.28, 6.32, 14.19], [1.28, 5.42, 15.47], [0.0, 4.51, 15.47], [0.0, 3.61, 16.75], [1.28, 6.31, 16.74], [1.27, 5.39, 18.02], [0.0, 4.52, 18.03], [0.08, 3.55, 19.29], [1.26, 6.34, 19.26], [0.06, 5.3, 41.5], [-2.26, 6.36, 40.73], [0.34, 2.61, 40.76], [-4.9, 1.6, 41.54], [-3.8, 5.0, 39.13], [-3.96, 2.35, 39.18], [1.24, 6.02, 39.03], [-1.43, 1.61, 38.87], [-5.19, 1.6, 36.93], [-0.04, 2.4, 36.79], [-2.59, 6.01, 36.79], [0.04, 5.02, 36.67], [-1.24, 1.4, 34.67], [1.24, 6.01, 34.56], [-3.87, 2.4, 34.56], [-3.93, 5.21, 34.44], [-0.1, 5.21, 32.44], [-2.59, 6.01, 32.32], [-0.04, 2.4, 32.32], [-5.07, 1.4, 32.2], [-3.79, 5.01, 30.2], [-3.87, 2.4, 30.08], [1.24, 6.01, 30.08], [-1.37, 1.6, 29.96], [-5.2, 1.6, 27.97], [-0.04, 2.4, 27.84], [-2.59, 6.01, 27.85], [0.04, 5.02, 27.73], [-1.24, 1.43, 25.73], [1.34, 6.04, 25.69], [-3.92, 2.31, 25.57], [-3.9, 5.13, 25.52], [-0.02, 5.44, 23.54], [-2.62, 5.89, 23.41], [-0.07, 2.6, 23.45], [-5.24, 1.25, 23.29], [-3.45, 4.59, 21.36], [-3.71, 2.01, 21.35], [1.11, 4.91, 21.0], [-1.09, 1.4, 21.07]], "largest_force_eV_per_A": 0.054}, "notes_on_the_results": {"warnings": ["r²SCAN all but closes ZnSnSb₂'s gap, so its edges are less sure."]}, "run_times": ["structure search with the learned potential PET-MAD and D3 (172 atoms): 691 s on 16 vCPUs (AMD EPYC).", "r²SCAN+rVV10 potentials and edges of a bulk crystal in our DFT code, 2 runs (2 to 8 atoms): 5 to 10 s each on 16 vCPUs (AMD EPYC).", "HSE06 band edges of a bulk crystal in our DFT code, 2 runs (2 to 8 atoms): 6 to 34 s each on 16 vCPUs (AMD EPYC, Intel Xeon).", "r²SCAN+rVV10 relaxation of a slab in our DFT code, 3 runs (40 to 172 atoms): 51 to 736 s each on 16 vCPUs (Intel Xeon).", "r²SCAN+rVV10 single point of a slab in our DFT code, 3 runs (40 to 172 atoms): 100 to 336 s each on 16 vCPUs (Intel Xeon)."]}